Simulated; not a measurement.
{"material": "P-3m1 NiTe₂(0001) on P-3m1 MgBr₂(0001)", "family": "metals on semiconductors and insulators", "design": {"substrate": "MgBr2", "film": "NiTe2", "fit": 1}, "method": "One abrupt interface between two stoichiometric slabs in vacuum, at 0 K, with the film strained to the substrate. Indices are on the axes of each space group's standard setting. Each crystal was relaxed beforehand in r²SCAN+rVV10 in VASP. The learned potential PET-MAD ranked its faces and endings, and with D3 chose the arrangement, and but for magnetic metals and some other magnets set the film's thinning and inner displacements and each slab's far face, which DFT holds as they are. r²SCAN+rVV10 in our DFT code (PAW, 480 eV, dipole correction) relaxed up to 6 Å on each side of the interface, and the same atoms of each slab alone, for up to three pairs of endings. The values are those of the pair with the highest work of separation less the cost of its two cuts, which is the potential's less what the bare slabs gain in DFT. Band edges are those of the unstrained bulk crystals in HSE06, plus any spin–orbit shift from r²SCAN in VASP, lined up by the atoms' potentials in each slab's middle, and followed to the interface along any field there.", "check_against_measurements": {"summary": "The barriers were compared with published measurements on 249 pairs, whatever face was measured and with a pair's two barriers related by its measured gap, and were 0.45 eV off for electrons and 0.53 for holes (root mean square), with the largest misses on wide gaps. Their differences between two substrates under one metal beat predicting none, though for electrons only narrowly without the gaps of over 5 eV, but those between two metals on one substrate didn't: they were 0.44 eV off against 0.38, though 70% of those measured at 0.2 eV or more had the right sign. The works were compared with those of 62 pairs, mostly from liquid drops on ceramics or glass and then raised by 28% (the median by which the solid metals' calculated surface energies exceed their liquids' measured surface tensions), and were 0.76 J/m² too high on average, most of all on nitrides, SiC and diamond, and their differences were worse than predicting none (1.04 against 0.54 J/m²). The dipole is unchecked. Where two metals' barriers were calculated to differ by 0.65 eV or more, the measured difference was typically a third of that, so a ranking of metals is the calculation's, and may not hold in real contacts. The 25 electron barriers that were calculated at 0.6 eV or less, with 1.5 eV or more for holes, were 0.5 eV too low on average. About a fifth of the library was added after this comparison: most of its magnets, ordered alloys and semimetals, every crystal of over 24 atoms, and those with Pr, Nd or a noble gas. Eleven electron barriers with those metals, seven of them Cr's, were then 0.77 eV off, or 0.43 without Cr on BN, which was 2.2 eV too low. Three more were stopped unfinished.", "properties": {"electron barrier": {"bar": "missed, with an error in a change of substrate of 0.63 eV, against a bar of 0.40 and 1.31 for predicting no change", "least_change_taken_as_resolved": "0.65 eV"}, "hole barrier": {"bar": "missed, with an error in a change of substrate of 0.80 eV, against a bar of 0.40 and 1.71 for predicting no change", "least_change_taken_as_resolved": "0.8 eV"}}, "failed": {"a barrier's change between two metals on one substrate": "an error of 0.44 eV, against a bar of 0.40 and 0.38 for predicting no change", "work of separation": "an error in a change of 1.04 J/m², against a bar of 0.45 and 0.54 for predicting no change"}}, "known_limit": "Against measurements of liquid metals on crystals with a gap, this method's works of separation did worse than predicting no change. They are those of ideal, clean faces, and can be many times the measured ones, above all on diamond, SiC and nitrides.", "warnings": ["Nothing tests how far the two crystals would react in time, or whether this interface could be grown. Other faces, endings or oxygen contents can give very different values."], "substrate": {"formula": "MgBr2", "space_group": "P-3m1", "lattice_lengths_A": [3.824, 3.824, 6.25], "face": "(0001)", "cells_in_the_ending": 1, "outer_planes_before_relaxing": "Br, Mg at 1.5 Å, Br at 3.0 Å", "on_the_relaxed_bare_face": "each element's outermost atom lies at a depth of 0.0 Å for Br and 1.5 Å for Mg", "hse06_gap_eV": 5.46, "r2scan_rvv10_gap_without_spin_orbit_coupling_eV": 5.14, "spin_orbit_coupling_included": true, "bare_ionisation_energy_eV": 7.86, "bare_electron_affinity_eV": 2.4}, "film": {"formula": "NiTe2", "space_group": "P-3m1", "lattice_lengths_A": [3.849, 3.849, 5.288], "face": "(0001)", "cells_in_the_ending": 1, "outer_planes_before_relaxing": "Te, Ni at 1.3 Å, Te at 2.6 Å", "on_the_relaxed_bare_face": "each element's outermost atom lies at a depth of 0.0 Å for Te and 1.3 Å for Ni", "note": "The lattice lengths are the unstrained crystal's, and the bare levels the strained film's.", "bare_work_function_eV": 4.7}, "fit": "1 cell of NiTe₂(0001) on 1 of MgBr₂(0001), with [1-210] along [11-20], in 12.7 Å² and 18 atoms; the film is strained by −0.7% and −0.7% in the plane and +1.0% along its normal", "values": {"electron_barrier_eV": 2.08, "hole_barrier_eV": 3.38, "work_of_separation_J_per_m2": 0.25, "shortest_distance_across_A": 4.03, "interface_dipole_eV": 0.22}, "standard_errors": {}, "definitions": {"electron_barrier_eV": "The substrate's conduction edge less the Fermi level.", "hole_barrier_eV": "The Fermi level less the substrate's valence edge.", "work_of_separation_J_per_m2": "The energy to part the interface into two relaxed slabs, with the film still strained.", "shortest_distance_across_A": "The shortest distance between an atom of the substrate and one of the film.", "interface_dipole_eV": "How far joining raises the film's levels against the substrate's, from where a common vacuum level puts them."}, "search": ["the learned potential PET-MAD, with D3's dispersion, relaxed 32 placings, and has a work of separation of 0.27 J/m² for this one", "MgBr₂ ends, before relaxing and in one cell of its face, in Br, Mg at 1.5 Å, Br at 3.0 Å", "NiTe₂ ends, before relaxing and in one cell of its face, in Te, Ni at 1.3 Å, Te at 2.6 Å"], "other_endings": [], "bonding": "shortest distance across 4.03 Å (Te–Br, the film's atom first); contacts within 1.17 times their covalent radii and 0.7 Å of both atoms' shortest: none", "structure": {"cell_A": [[3.824, 0.0, 0.0], [-1.912, 3.311, 0.0], [0.0, 0.0, 46.08]], "symbols": "Br Mg Br Br Mg Br Br Mg Br Te Ni Te Te Ni Te Te Ni Te", "substrate_atoms": 9, "positions_from_the_learned_potential_A": [[1.91, 1.1, 6.94], [0.0, 0.0, 8.44], [0.0, 2.21, 9.94], [1.91, 1.1, 13.2], [0.0, 0.0, 14.7], [-0.0, 2.21, 16.19], [1.91, 1.09, 19.4], [1.91, 3.3, 20.87], [-0.0, 2.19, 22.39], [1.91, 1.08, 39.14], [0.0, 2.18, 37.8], [1.91, 3.28, 36.51], [1.91, 1.08, 33.75], [-0.0, 2.18, 32.44], [1.91, 3.29, 31.12], [1.91, 1.08, 28.37], [-0.0, 2.18, 27.08], [1.91, 3.28, 25.75]], "relaxed_positions_A": [[1.91, 1.1, 6.94], [0.0, 0.0, 8.44], [0.0, 2.21, 9.94], [1.91, 1.1, 13.2], [0.0, 0.0, 14.7], [0.0, 2.21, 16.19], [1.91, 1.09, 19.39], [1.91, 3.3, 20.89], [-0.0, 2.19, 22.39], [1.96, 1.05, 39.15], [0.05, 2.15, 37.81], [1.96, 3.26, 36.52], [1.96, 1.05, 33.77], [0.05, 2.16, 32.45], [1.96, 3.26, 31.14], [1.89, 1.09, 28.39], [-0.02, 2.19, 27.1], [1.9, 3.29, 25.77]], "largest_force_eV_per_A": 0.027}, "run_times": ["structure search with the learned potential PET-MAD and D3 (18 atoms): 63 s on 16 vCPUs (AMD EPYC).", "r²SCAN+rVV10 potentials and edges of a bulk crystal in our DFT code (3 atoms): 4 s on 16 vCPUs (AMD EPYC).", "HSE06 band edges of a bulk crystal in our DFT code (3 atoms): 5 s on 16 vCPUs (AMD EPYC).", "r²SCAN+rVV10 relaxation of a slab in our DFT code, 3 runs (9 to 18 atoms): 15 to 39 s each on 16 vCPUs (AMD EPYC).", "r²SCAN+rVV10 single point of a slab in our DFT code, 3 runs (9 to 18 atoms): 7 to 39 s each on 16 vCPUs (AMD EPYC, Intel Xeon)."]}